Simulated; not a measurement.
{"reaction": "Ti(CH3)2Cp2 + SiCl2 → Ti(SiCl2CH3)(CH3)Cp2", "what": "Insertion in the gas: SiCl2 inserts into the Ti–CH3 bond.", "abbreviations": {"Cp": "cyclopentadienyl, C5H5"}, "about": "One reaction of two uncharged molecules in the gas. The first is a precursor for atomic layer or chemical vapour deposition, a fragment of one or the product of its earlier exchanges, and the other a co-reactant, etchant, by-product or radical that it may meet. Such reactions run where doses overlap, and are only analogues of those on a surface. The reaction was listed by rule, so the same pair may react faster in another way, and its molecules may never have been made. Each is taken as a monomer, though some, such as BH3 and many of Al's, dimerise. Formulas show which atoms are joined, and no multiple bonds.", "method": {"program": "PySCF 2.15.1, in Gaussian basis sets with density fitting. Elements beyond Kr have scalar-relativistic core potentials, and lighter ones no relativity.", "search": "The learned potential OrbMol-v2 searched each molecule's shapes, conformers and spins. It sought the path from random guesses with the bonds half made, and by drawing the free molecules together, and followed each saddle down on both sides. Isomers of one complex are taken to interconvert freely.", "structures": "The lowest few forms of each molecule and the lowest path's saddles were relaxed in ωB97X-D3(BJ), in def2-TZVP with def2-SVP on C and H. So were that path's intermediates, and the reactants' complex and the deepest one where the potential binds them by over 34 kJ/mol, in one whole spin. That functional also gave the harmonic vibrations (by finite differences), the dipoles, the Mayer bond orders and the Hirshfeld charges, whose free atoms are spherical, spin-restricted Hartree–Fock ones.", "energies": "Single points on those structures in def2-TZVPD, with no counterpoise correction. ωB97M-V is the main method, and each molecule has the spin that is lowest in it. Open shells are unrestricted, and so is a singlet saddle, pair's complex or molecule with a partly filled d shell, where ωB97X-D3(BJ) finds that lower. Those states were tested for stability only in that functional, from which the others start. The d⁰ molecules of Cr, Ru and Os were tested too, unless a doubt says otherwise, but are taken as open shells only where all four functionals prefer that by 8 kJ/mol or more, since exact exchange favours it. Other singlet molecules are restricted and untested. r²SCAN has no exact exchange, and usually puts barriers too low. Spin–orbit coupling is left out, but for the levels of free O, OH and halogen atoms, which are from separate first-order PBE0 runs in our DFT code.", "thermal_terms": "Ideal gases at 1 bar, of rigid rotors with unscaled harmonic vibrations, each in one conformer. The entropy of modes under about 100 cm⁻¹ is damped by Grimme's formula. All the methods share these terms.", "rates": "Transition-state theory from the free reactants over each saddle, with Eckart's tunnelling. That is in series with their meeting, as hard spheres 5 Å across, and with the products' parting, by detailed balance with such a meeting (or for a single product, with its falling apart at kT/h). They're forward rates, in the limit of high pressure, with any complex in a steady state. An error of 10 kJ/mol changes one eightfold at 300 °C. The shared entropies' error can be tenfold too, and isn't in the spread."}, "known_errors": ["Against measurements on small molecules, ωB97M-V missed three of our five marks. Its reaction enthalpies are off by 7 kJ/mol on average (8%) in 27 cases with no transition metal, which passed, and by 20 (24%) in 14 with one, which missed. Its 16 rates of abstraction are off threefold on average, which passed. Its 12 other rates are off twentyfold, and their changes between like cases by 106%, which missed. The worst are its only two of transition metals: Ti(NMe2)4 with NH3 is ten million times too slow, for no known reason, and Fe(CO)4 with H2, which changes spin, 20,000 times too fast. Its 20 activation energies are off by 7 kJ/mol (42%), which missed. In that order CCSD(T), which lacks that Ti case, is off by 6%, 16%, elevenfold, eightfold and 21%. Four more cases have no calculated rate. Nearly all the rates are of silanes and germanes, and none is of Mo, W, Ru, Rh or Ir, nor of an exchange between centres, a silylation, an addition to an oxo or a transfer of O.", "In 47 random cases with a rate, most of them small, a separate search from other random starts gave one over ten times higher in 1 (2%), by 300,000 times, and over ten times lower in 2.", "DFT refines only the potential's lowest saddle for a stage, unless that fails. "], "molecules": {"Ti(CH3)2Cp2": {"spin": "singlet", "reacting_bonds": ["Ti–C 2.14 Å, order 1.11"], "dipole_D": 1.65, "symmetry_number": 2}, "SiCl2": {"spin": "singlet", "dipole_D": 0.89, "symmetry_number": 2}, "Ti(SiCl2CH3)(CH3)Cp2": {"spin": "singlet", "reacting_bonds": ["Ti–Si 2.48 Å, order 0.82", "Si–C 1.87 Å, order 1.17"], "dipole_D": 5.64, "symmetry_number": 1}}, "the_parted_bond_in_the_product": "Ti–C 3.80 Å, order 0.00", "reaction_enthalpy_at_298_K_kJ_mol": {"ωB97M-V": -236.8, "PW6B95-D3(BJ)": -245.7, "PBE0-D3(BJ)": -258.2, "r²SCAN-D4": -242.5, "range": "21.4 kJ/mol, 9% of their mean size", "signs": "agree"}, "of_which_zero_point_kJ_mol": 10.5, "reaction_entropy_at_298_K_J_mol_K": -191.0, "ωB97M-V_reaction_free_energy_at_1_bar_kJ_mol": {"100 °C": -165.2, "200 °C": -145.8, "300 °C": -126.5, "400 °C": -107.3}, "paths": [{"whole_spin": "singlet", "tries": 208, "path": "The lowest found. A lower one may exist.", "stages": [{"saddle_between": "the reactants' complex and the product, by descents in DFT", "imaginary_mode_cm-1": "51i", "enthalpy_over_the_free_reactants_at_298_K_kJ_mol": {"ωB97M-V": -13.9, "PW6B95-D3(BJ)": -22.0, "PBE0-D3(BJ)": -19.4, "r²SCAN-D4": -12.2, "range": "9.8 kJ/mol, 58% of their mean size", "signs": "agree"}, "of_which_zero_point_kJ_mol": 2.7, "entropy_at_298_K_J_mol_K": -174.7, "parting": ["Ti–C 2.16 Å, order 1.05"], "forming": ["Ti–Si 3.89 Å, order 0.08", "Si–C 3.14 Å, order 0.08"], "charge_on_the_first_reactants_atoms_e": 0.03, "structure_Å": "Ti 0.00 0.00 0.00; C 0.02 -1.19 1.80; H 0.18 -0.76 2.81; H -1.02 -1.55 1.84; H 0.69 -2.06 1.73; C -1.19 -1.49 -0.98; H -1.41 -1.24 -2.03; H -0.65 -2.46 -0.97; H -2.15 -1.63 -0.46; C 2.18 0.85 -0.33; H 2.48 1.78 0.16; C 1.57 0.74 -1.61; H 1.34 1.56 -2.28; C 1.36 -0.63 -1.87; H 0.89 -1.05 -2.76; C 1.82 -1.36 -0.75; H 1.75 -2.44 -0.62; C 2.34 -0.45 0.19; H 2.78 -0.72 1.15; C -1.15 1.43 1.54; H -1.02 1.33 2.62; C -0.36 2.23 0.68; H 0.48 2.86 0.97; C -0.89 2.10 -0.63; H -0.53 2.61 -1.52; C -1.98 1.20 -0.57; H -2.59 0.88 -1.42; C -2.13 0.79 0.77; H -2.86 0.07 1.14; Cl 3.01 -0.72 3.93; Si 1.83 0.88 3.32; Cl 0.56 1.06 4.97"}], "lowest_complexes_found": [{"what": "the reactants' complex", "enthalpy_over_the_free_reactants_at_298_K_kJ_mol": {"ωB97M-V": -26.3, "PW6B95-D3(BJ)": -43.8, "PBE0-D3(BJ)": -50.8, "r²SCAN-D4": -48.2, "range": "24.5 kJ/mol, 58% of their mean size", "signs": "agree"}, "entropy_at_298_K_J_mol_K": -181.7, "parting": ["Ti–C 2.35 Å, order 0.61"], "forming": ["Ti–Si 4.28 Å, order 0.10", "Si–C 2.02 Å, order 0.79"], "charge_on_the_first_reactants_atoms_e": 0.45}]}], "rates": {"°C": [100, 200, 300, 400], "log10_rate_constant_cm3_per_molecule_and_s": {"ωB97M-V": [-13.7, -14.1, -14.3, -14.4], "PW6B95-D3(BJ)": [-12.6, -13.2, -13.6, -13.8], "PBE0-D3(BJ)": [-13.0, -13.5, -13.8, -14.0], "r²SCAN-D4": [-14.0, -14.3, -14.5, -14.6], "range": [1.4, 1.1, 0.9, 0.8]}, "ωB97M-V_log10_chance_per_collision": [-4.2, -4.6, -4.8, -5.0], "ωB97M-V_limited_at_300_°C_by": "a saddle", "ωB97M-V_tunnelling_factor_at_the_highest_saddle": [1.0, 1.0, 1.0, 1.0]}, "doubts": ["A single product has to lose its energy in collisions, so at a reactor's low pressure the rate can be far lower, or the product may fall apart in another way.", "Some of these results are doubtful; see the notes after them."], "notes_on_the_results": {"doubts": ["Its highest saddle lies below the free reactants in electronic energy, where transition-state theory overstates the rate. No barrier was sought on the way into the complex before it."]}, "run_times": ["search over shapes, conformers and spins, with the learned potential OrbMol-v2, 2 runs (29 to 32 atoms): 190 to 228 s each on 16 vCPUs (AMD EPYC).", "ωB97X-D3(BJ) relaxations and vibrations, and single points in four functionals, in PySCF (29 atoms): 4,002 s on 8 vCPUs (AMD EPYC).", "search over shapes, conformers and spins, with the learned potential OrbMol-v2 (3 atoms): 10 s on 4 vCPUs (AMD EPYC).", "ωB97X-D3(BJ) relaxations and vibrations, and single points in four functionals, in PySCF (3 atoms): 74 s on 4 vCPUs (AMD EPYC).", "ωB97X-D3(BJ) relaxations and vibrations, and single points in four functionals, in PySCF (32 atoms): 4,611 s on 16 vCPUs (AMD EPYC).", "search for a reaction's path, with the learned potential OrbMol-v2, 2 runs (32 atoms): 1,958 to 2,999 s each on 16 vCPUs (AMD EPYC).", "ωB97X-D3(BJ) saddle search and vibrations, and single points in four functionals, in PySCF (32 atoms): 30,375 s on 16 vCPUs (AMD EPYC).", "ωB97X-D3(BJ) relaxation of a complex, its vibrations, and single points in four functionals, in PySCF (32 atoms): 7,910 s on 16 vCPUs (AMD EPYC)."]}